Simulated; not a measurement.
{"material": "R3m RbIO₃(11-20) on P4mm BaTiO₃(110)", "family": "junctions of semiconductors and insulators", "design": {"substrate": "BaTiO3", "film": "RbIO3", "fit": 1}, "method": "One abrupt interface between two stoichiometric slabs in vacuum, at 0 K, with the film strained to the substrate. Indices are on the axes of each space group's standard setting. Each crystal was relaxed beforehand in r²SCAN+rVV10 in VASP. The learned potential PET-MAD ranked its faces and endings, and with D3 chose the arrangement, and but for magnetic metals and some other magnets set the film's thinning and inner displacements and each slab's far face, which DFT holds as they are. r²SCAN+rVV10 in our DFT code (PAW, 480 eV, dipole correction) relaxed up to 6 Å on each side of the interface, and the same atoms of each slab alone, for up to three pairs of endings. The values are those of the pair with the highest work of separation less the cost of its two cuts, which is the potential's less what the bare slabs gain in DFT. Band edges are those of the unstrained bulk crystals in HSE06, plus any spin–orbit shift from r²SCAN in VASP, lined up by the atoms' potentials in each slab's middle, and followed to the interface along any field there.", "check_against_measurements": {"summary": "The valence offsets were compared with published measurements on 103 pairs, whatever face was measured, and the conduction offsets on 40, many of them derived from measured gaps. They were 0.91 and 0.93 eV off (root mean square). Half of the valence offsets were within 0.38 eV, but 19 missed by over 1 eV, and the worst by 3.9 eV. Sorted afterwards, those with a face that is said to be made neutral by a partly filled plane, or with a warning of a field, did no better than predicting no change, and those with a gap of over 6 eV were about 1.2 eV off. The work and the dipole are unchecked. About a fifth of the library was added after this comparison: most of its magnets, ordered alloys and semimetals, every crystal of over 24 atoms, and those with Pr, Nd or a noble gas.", "properties": {"valence offset": {"bar": "missed, with a mean error in a change of 0.92 eV, against a bar of 0.35 and 1.76 for predicting no change", "least_change_taken_as_resolved": "0.95 eV"}, "conduction offset": {"bar": "missed, with a mean error in a change of 0.70 eV, against a bar of 0.35 and 1.42 for predicting no change", "least_change_taken_as_resolved": "0.95 eV"}}}, "warnings": ["Nothing tests how far the two crystals would react in time, or whether this interface could be grown. Other faces, endings or oxygen contents can give very different values."], "caution": "Some of these results are doubtful; see the notes after them.", "substrate": {"formula": "BaTiO3", "space_group": "P4mm", "lattice_lengths_A": [3.976, 3.976, 4.038], "face": "(110)", "cells_in_the_ending": 1, "outer_planes_before_relaxing": "O, BaTiO at 1.4 Å, O₂ at 2.8 Å (the cut goes through a plane of O₂, and leaves it partly filled, with O)", "on_the_relaxed_bare_face": "each element's outermost atom lies at a depth of 0.0 Å for O, 1.0 Å for Ba and 1.2 Å for Ti", "hse06_gap_eV": 3.28, "r2scan_rvv10_gap_without_spin_orbit_coupling_eV": 2.21, "spin_orbit_coupling_included": true, "bare_ionisation_energy_eV": 6.91, "bare_electron_affinity_eV": 3.62}, "film": {"formula": "RbIO3", "space_group": "R3m", "lattice_lengths_A": [6.315, 6.315, 7.751], "face": "(11-20)", "cells_in_the_ending": 1, "outer_planes_before_relaxing": "O, RbIO at 1.4 Å, O at 2.8 Å", "on_the_relaxed_bare_face": "each element's outermost atom lies at a depth of 0.0 Å for O, 1.0 Å for I and 1.1 Å for Rb", "note": "The lattice lengths are the unstrained crystal's, and the bare levels the strained film's.", "hse06_gap_eV": 3.59, "r2scan_rvv10_gap_without_spin_orbit_coupling_eV": 3.05, "spin_orbit_coupling_included": true, "bare_ionisation_energy_eV": 6.48, "bare_electron_affinity_eV": 2.89}, "fit": "3 cells of RbIO₃(11-20) on 4 of BaTiO₃(110), with [0001] along [001], in 90.8 Å² and 230 atoms; the film is strained by +4.2% and +2.8% in the plane and −2.2% along its normal", "values": {"valence_offset_eV": 0.1, "conduction_offset_eV": 0.4, "work_of_separation_J_per_m2": 0.8, "shortest_distance_across_A": 2.12, "interface_dipole_eV": -0.33, "alignment": "between types I and II, as the two valence edges are nearly level"}, "standard_errors": {}, "definitions": {"valence_offset_eV": "The film's valence edge less the substrate's.", "conduction_offset_eV": "The film's conduction edge less the substrate's.", "work_of_separation_J_per_m2": "The energy to part the interface into two relaxed slabs, with the film still strained.", "shortest_distance_across_A": "The shortest distance between an atom of the substrate and one of the film.", "interface_dipole_eV": "How far joining raises the film's levels against the substrate's, from where a common vacuum level puts them."}, "search": ["the learned potential PET-MAD, with D3's dispersion, relaxed 32 placings, and has a work of separation of 0.90 J/m² for this one", "BaTiO₃ ends, before relaxing and in one cell of its face, in O, BaTiO at 1.4 Å, O₂ at 2.8 Å (the cut goes through a plane of O₂, and leaves it partly filled, with O)", "RbIO₃ ends, before relaxing and in one cell of its face, in O, RbIO at 1.4 Å, O at 2.8 Å"], "other_endings": [], "bonding": "shortest distance across 2.12 Å (O–Ti, the film's atom first); contacts within 1.17 times their covalent radii and 0.7 Å of both atoms' shortest: O–Ti 2.2 per nm² at 2.12–2.40 Å, O–Ba 4.4 per nm² at 2.60–2.82 Å, Rb–O 4.4 per nm² at 2.65–3.33 Å", "structure": {"cell_A": [[8.076, 0.0, 0.0], [0.0, 11.246, 0.0], [0.0, 0.0, 51.2]], "symbols": "O Ba Ti O O O Ba Ti O O O Ba Ti O O O Ba Ti O O O Ba Ti O O O Ba Ti O O O Ba Ti O O O Ba Ti O O O Ba Ti O O O Ba Ti O O O Ba Ti O O O Ba Ti O O O Ba Ti O O O Ba Ti O O O Ba Ti O O O Ba Ti O O O Ba Ti O O O Ba Ti O O O Ba Ti O O O Ba Ti O O O Ba Ti O O O Ba Ti O O O Ba Ti O O O Ba Ti O O O Ba Ti O O O Ba Ti O O O Ba Ti O O O Ba Ti O O O Rb I O O O Rb I O O O Rb I O O O Rb I O O O Rb I O O O Rb I O O O Rb I O O O Rb I O O O Rb I O O O Rb I O O O Rb I O O O Rb I O O O Rb I O O O Rb I O O O Rb I O O O Rb I O O O Rb I O O O Rb I O O", "substrate_atoms": 140, "positions_from_the_learned_potential_A": [[1.97, 1.4, 6.53], [8.07, 11.24, 7.55], [2.06, 2.59, 7.79], [3.96, 2.93, 7.71], [1.96, 4.35, 9.04], [1.98, 1.46, 9.2], [0.02, 2.79, 10.55], [2.1, 11.16, 10.5], [3.95, 11.24, 10.5], [1.97, 1.41, 11.93], [1.97, 4.22, 11.93], [0.01, 0.0, 13.34], [2.09, 2.81, 13.34], [3.95, 2.81, 13.34], [1.97, 4.22, 14.74], [1.97, 1.41, 14.74], [0.01, 2.81, 16.15], [2.09, 0.0, 16.15], [3.95, 0.0, 16.15], [1.97, 1.41, 17.55], [1.97, 4.22, 17.55], [0.01, 0.0, 18.96], [2.09, 2.81, 18.96], [3.95, 2.81, 18.96], [1.98, 4.25, 20.36], [1.97, 1.45, 20.32], [0.03, 2.8, 21.75], [2.1, 11.22, 21.83], [3.94, 0.02, 21.79], [1.97, 1.5, 23.09], [1.96, 4.36, 23.17], [8.05, 0.04, 24.75], [2.1, 2.66, 24.6], [3.98, 2.93, 24.49], [2.05, 1.35, 25.7], [1.97, 7.02, 6.53], [8.07, 5.62, 7.55], [2.06, 8.22, 7.79], [3.96, 8.55, 7.71], [1.96, 9.98, 9.04], [1.98, 7.08, 9.2], [0.02, 8.41, 10.55], [2.1, 5.54, 10.5], [3.95, 5.61, 10.5], [1.97, 7.03, 11.93], [1.97, 9.84, 11.93], [0.01, 5.62, 13.34], [2.09, 8.43, 13.34], [3.95, 8.43, 13.34], [1.97, 9.84, 14.74], [1.97, 7.03, 14.74], [0.01, 8.43, 16.15], [2.09, 5.62, 16.15], [3.95, 5.62, 16.15], [1.97, 7.03, 17.55], [1.97, 9.84, 17.55], [0.01, 5.62, 18.96], [2.09, 8.43, 18.96], [3.95, 8.43, 18.96], [1.98, 9.86, 20.4], [1.96, 7.08, 20.33], [0.01, 8.45, 21.75], [2.1, 5.56, 21.76], [3.95, 5.67, 21.79], [1.93, 7.08, 23.14], [1.97, 9.97, 23.29], [0.03, 5.59, 24.58], [2.03, 8.26, 24.52], [3.93, 8.4, 24.57], [1.81, 7.16, 25.88], [6.01, 1.4, 6.53], [4.04, 11.24, 7.55], [6.1, 2.59, 7.79], [8.0, 2.93, 7.71], [5.99, 4.35, 9.04], [6.02, 1.46, 9.2], [4.05, 2.79, 10.55], [6.14, 11.16, 10.5], [7.98, 11.24, 10.5], [6.01, 1.41, 11.93], [6.01, 4.22, 11.93], [4.05, 0.0, 13.34], [6.13, 2.81, 13.34], [7.99, 2.81, 13.34], [6.01, 4.22, 14.74], [6.01, 1.41, 14.74], [4.05, 2.81, 16.15], [6.13, 0.0, 16.15], [7.99, 0.0, 16.15], [6.01, 1.41, 17.55], [6.01, 4.22, 17.55], [4.05, 0.0, 18.96], [6.13, 2.81, 18.96], [7.99, 2.81, 18.96], [6.01, 4.25, 20.39], [6.01, 1.45, 20.33], [4.04, 2.8, 21.75], [6.14, 11.16, 21.79], [7.99, 0.01, 21.77], [6.04, 1.44, 23.13], [6.0, 4.36, 23.27], [4.08, 0.0, 24.7], [6.11, 2.66, 24.45], [8.0, 2.93, 24.55], [5.93, 1.63, 25.88], [6.01, 7.02, 6.53], [4.04, 5.62, 7.55], [6.1, 8.22, 7.79], [8.0, 8.55, 7.71], [5.99, 9.98, 9.04], [6.02, 7.08, 9.2], [4.05, 8.41, 10.55], [6.14, 5.54, 10.5], [7.98, 5.61, 10.5], [6.01, 7.03, 11.93], [6.01, 9.84, 11.93], [4.05, 5.62, 13.34], [6.13, 8.43, 13.34], [7.99, 8.43, 13.34], [6.01, 9.84, 14.74], [6.01, 7.03, 14.74], [4.05, 8.43, 16.15], [6.13, 5.62, 16.15], [7.99, 5.62, 16.15], [6.01, 7.03, 17.55], [6.01, 9.84, 17.55], [4.05, 5.62, 18.96], [6.13, 8.43, 18.96], [7.99, 8.43, 18.96], [6.01, 9.86, 20.37], [6.01, 7.07, 20.34], [4.06, 8.44, 21.77], [6.13, 5.6, 21.79], [7.98, 5.65, 21.77], [6.05, 7.1, 23.12], [6.0, 9.93, 23.19], [3.99, 5.62, 24.64], [6.17, 8.25, 24.61], [7.99, 8.57, 24.59], [6.06, 6.9, 25.82], [2.63, 9.7, 44.67], [2.51, 6.93, 43.59], [1.42, 10.62, 43.67], [7.53, 8.55, 43.62], [1.88, 9.98, 42.02], [4.69, 8.08, 42.01], [7.77, 8.84, 40.52], [3.88, 8.83, 40.54], [4.75, 10.45, 40.53], [4.79, 7.98, 39.19], [2.11, 9.85, 38.76], [2.43, 6.98, 37.44], [1.19, 10.72, 37.44], [7.28, 8.66, 37.44], [2.1, 9.85, 36.1], [4.8, 7.97, 35.67], [7.81, 8.86, 34.35], [3.88, 8.85, 34.35], [4.58, 10.54, 34.35], [4.79, 7.98, 33.01], [2.11, 9.85, 32.58], [2.49, 7.09, 31.25], [1.17, 10.71, 31.26], [7.46, 8.6, 31.28], [1.98, 9.9, 29.84], [5.0, 8.92, 28.79], [0.16, 8.68, 27.96], [4.34, 8.61, 27.13], [3.01, 9.86, 26.91], [5.7, 9.55, 26.19], [5.32, 2.2, 44.67], [5.2, 10.68, 43.59], [4.11, 3.12, 43.67], [2.15, 1.05, 43.62], [4.57, 2.49, 42.02], [7.38, 0.59, 42.01], [2.38, 1.34, 40.52], [6.58, 1.33, 40.54], [7.44, 2.95, 40.53], [7.48, 0.48, 39.19], [4.8, 2.35, 38.76], [5.12, 10.73, 37.44], [3.88, 3.23, 37.44], [1.89, 1.16, 37.44], [4.79, 2.36, 36.1], [7.49, 0.48, 35.67], [2.43, 1.36, 34.35], [6.58, 1.35, 34.35], [7.28, 3.04, 34.35], [7.48, 0.48, 33.01], [4.8, 2.35, 32.58], [5.06, 10.7, 31.28], [3.91, 3.18, 31.22], [2.08, 1.07, 31.28], [4.71, 2.4, 29.77], [7.26, 0.68, 29.88], [2.47, 1.1, 28.33], [6.71, 1.15, 28.18], [7.42, 2.83, 28.13], [7.98, 0.15, 27.34], [8.01, 5.95, 44.67], [7.9, 3.18, 43.59], [6.81, 6.87, 43.67], [4.84, 4.8, 43.62], [7.26, 6.23, 42.02], [2.0, 4.34, 42.01], [5.07, 5.09, 40.52], [1.19, 5.08, 40.54], [2.05, 6.7, 40.53], [2.1, 4.23, 39.19], [7.49, 6.1, 38.76], [7.81, 3.24, 37.44], [6.58, 6.97, 37.44], [4.58, 4.91, 37.44], [7.48, 6.11, 36.1], [2.11, 4.23, 35.67], [5.12, 5.11, 34.35], [1.19, 5.1, 34.35], [1.89, 6.79, 34.35], [2.1, 4.23, 33.01], [7.49, 6.1, 32.58], [7.88, 3.16, 31.23], [6.67, 6.96, 31.2], [4.78, 4.8, 31.18], [7.6, 6.23, 29.79], [1.95, 3.81, 29.13], [5.54, 4.85, 28.3], [1.63, 5.05, 27.86], [3.0, 6.17, 28.29], [2.24, 4.25, 26.3]], "relaxed_positions_A": [[1.97, 1.4, 6.53], [8.07, 11.24, 7.55], [2.06, 2.59, 7.79], [3.96, 2.93, 7.71], [1.96, 4.35, 9.04], [1.98, 1.46, 9.2], [0.02, 2.79, 10.55], [2.1, 11.16, 10.5], [3.95, 11.24, 10.5], [1.97, 1.41, 11.93], [1.97, 4.22, 11.93], [0.01, 0.0, 13.34], [2.09, 2.81, 13.34], [3.95, 2.81, 13.34], [1.97, 4.22, 14.74], [1.97, 1.41, 14.74], [0.01, 2.81, 16.15], [2.09, 0.0, 16.15], [3.95, 0.0, 16.15], [1.97, 1.41, 17.55], [1.97, 4.22, 17.55], [0.01, 0.0, 18.96], [2.09, 2.81, 18.96], [3.95, 2.81, 18.96], [1.98, 4.25, 20.37], [1.97, 1.45, 20.34], [0.02, 2.81, 21.75], [2.1, 11.22, 21.82], [3.95, 0.03, 21.8], [1.97, 1.51, 23.09], [1.96, 4.37, 23.18], [8.05, 0.06, 24.73], [2.09, 2.67, 24.58], [3.98, 2.94, 24.48], [2.05, 1.37, 25.7], [1.97, 7.02, 6.53], [8.07, 5.62, 7.55], [2.06, 8.22, 7.79], [3.96, 8.55, 7.71], [1.96, 9.98, 9.04], [1.98, 7.08, 9.2], [0.02, 8.41, 10.55], [2.1, 5.54, 10.5], [3.95, 5.61, 10.5], [1.97, 7.03, 11.93], [1.97, 9.84, 11.93], [0.01, 5.62, 13.34], [2.09, 8.43, 13.34], [3.95, 8.43, 13.34], [1.97, 9.84, 14.74], [1.97, 7.03, 14.74], [0.01, 8.43, 16.15], [2.09, 5.62, 16.15], [3.95, 5.62, 16.15], [1.97, 7.03, 17.55], [1.97, 9.84, 17.55], [0.01, 5.62, 18.96], [2.09, 8.43, 18.96], [3.95, 8.43, 18.96], [1.98, 9.86, 20.41], [1.96, 7.07, 20.35], [0.01, 8.45, 21.76], [2.09, 5.57, 21.75], [3.95, 5.67, 21.79], [1.94, 7.09, 23.15], [1.97, 9.98, 23.3], [0.03, 5.6, 24.58], [2.02, 8.27, 24.52], [3.92, 8.42, 24.6], [1.82, 7.17, 25.9], [6.01, 1.4, 6.53], [4.04, 11.24, 7.55], [6.1, 2.59, 7.79], [8.0, 2.93, 7.71], [5.99, 4.35, 9.04], [6.02, 1.46, 9.2], [4.05, 2.79, 10.55], [6.14, 11.16, 10.5], [7.98, 11.24, 10.5], [6.01, 1.41, 11.93], [6.01, 4.22, 11.93], [4.05, 0.0, 13.34], [6.13, 2.81, 13.34], [7.99, 2.81, 13.34], [6.01, 4.22, 14.74], [6.01, 1.41, 14.74], [4.05, 2.81, 16.15], [6.13, 0.0, 16.15], [7.99, 0.0, 16.15], [6.01, 1.41, 17.55], [6.01, 4.22, 17.55], [4.05, 0.0, 18.96], [6.13, 2.81, 18.96], [7.99, 2.81, 18.96], [6.01, 4.25, 20.4], [6.01, 1.45, 20.35], [4.04, 2.81, 21.75], [6.14, 11.17, 21.78], [7.99, 0.01, 21.78], [6.04, 1.44, 23.15], [6.0, 4.37, 23.28], [4.08, 0.02, 24.71], [6.1, 2.69, 24.45], [8.0, 2.94, 24.55], [5.94, 1.68, 25.92], [6.01, 7.02, 6.53], [4.04, 5.62, 7.55], [6.1, 8.22, 7.79], [8.0, 8.55, 7.71], [5.99, 9.98, 9.04], [6.02, 7.08, 9.2], [4.05, 8.41, 10.55], [6.14, 5.54, 10.5], [7.98, 5.61, 10.5], [6.01, 7.03, 11.93], [6.01, 9.84, 11.93], [4.05, 5.62, 13.34], [6.13, 8.43, 13.34], [7.99, 8.43, 13.34], [6.01, 9.84, 14.74], [6.01, 7.03, 14.74], [4.05, 8.43, 16.15], [6.13, 5.62, 16.15], [7.99, 5.62, 16.15], [6.01, 7.03, 17.55], [6.01, 9.84, 17.55], [4.05, 5.62, 18.96], [6.13, 8.43, 18.96], [7.99, 8.43, 18.96], [6.01, 9.86, 20.38], [6.01, 7.06, 20.36], [4.05, 8.45, 21.78], [6.13, 5.61, 21.77], [7.98, 5.65, 21.78], [6.04, 7.1, 23.14], [6.0, 9.94, 23.2], [3.99, 5.63, 24.62], [6.17, 8.26, 24.61], [8.0, 8.57, 24.6], [6.06, 6.91, 25.83], [2.57, 9.73, 44.63], [2.46, 6.96, 43.55], [1.37, 10.64, 43.64], [7.47, 8.58, 43.58], [1.83, 10.01, 41.99], [4.63, 8.11, 41.97], [7.71, 8.87, 40.48], [3.83, 8.86, 40.51], [4.69, 10.48, 40.49], [4.73, 8.01, 39.15], [2.05, 9.88, 38.72], [2.37, 7.01, 37.4], [1.14, 10.75, 37.4], [7.22, 8.69, 37.4], [2.04, 9.88, 36.07], [4.74, 8.0, 35.64], [7.75, 8.89, 34.31], [3.83, 8.88, 34.31], [4.53, 10.56, 34.31], [4.73, 8.01, 32.98], [2.05, 9.88, 32.55], [2.48, 7.12, 31.2], [1.13, 10.73, 31.22], [7.44, 8.59, 31.25], [1.96, 9.93, 29.83], [5.07, 8.88, 28.79], [0.15, 8.71, 27.92], [4.37, 8.63, 27.14], [3.1, 9.92, 26.99], [5.71, 9.57, 26.21], [5.27, 2.23, 44.63], [5.15, 10.71, 43.55], [4.06, 3.15, 43.64], [2.09, 1.08, 43.58], [4.52, 2.51, 41.99], [7.33, 0.61, 41.97], [2.33, 1.37, 40.48], [6.52, 1.36, 40.51], [7.38, 2.98, 40.49], [7.43, 0.51, 39.15], [4.74, 2.38, 38.72], [5.06, 10.76, 37.4], [3.83, 3.25, 37.4], [1.84, 1.19, 37.4], [4.73, 2.39, 36.07], [7.43, 0.5, 35.64], [2.37, 1.39, 34.31], [6.52, 1.38, 34.31], [7.22, 3.07, 34.31], [7.43, 0.51, 32.98], [4.74, 2.38, 32.55], [5.03, 10.71, 31.2], [3.87, 3.21, 31.18], [2.03, 1.07, 31.26], [4.69, 2.43, 29.76], [7.25, 0.69, 29.84], [2.43, 1.15, 28.31], [6.71, 1.18, 28.15], [7.41, 2.85, 28.14], [7.97, 0.19, 27.32], [7.96, 5.98, 44.63], [7.84, 3.21, 43.55], [6.75, 6.89, 43.64], [4.78, 4.83, 43.58], [7.21, 6.26, 41.99], [1.94, 4.36, 41.97], [5.02, 5.12, 40.48], [1.14, 5.11, 40.51], [2.0, 6.73, 40.49], [2.04, 4.26, 39.15], [7.43, 6.13, 38.72], [7.75, 3.26, 37.4], [6.52, 7.0, 37.4], [4.53, 4.94, 37.4], [7.43, 6.13, 36.07], [2.05, 4.25, 35.64], [5.06, 5.14, 34.31], [1.14, 5.13, 34.31], [1.84, 6.81, 34.31], [2.04, 4.26, 32.98], [7.43, 6.13, 32.55], [7.85, 3.17, 31.17], [6.65, 6.97, 31.15], [4.74, 4.82, 31.17], [7.59, 6.24, 29.76], [1.95, 3.88, 29.15], [5.51, 4.86, 28.23], [1.64, 5.11, 27.87], [2.99, 6.22, 28.33], [2.26, 4.27, 26.35]], "largest_force_eV_per_A": 0.028}, "notes_on_the_results": {"warnings": ["BaTiO₃'s bare levels, and so the dipole, are those of its partly filled plane, and may be far from a real surface's. So may the line-up, where the crystals hardly bond.", "The joined cell has rearranged, moving an atom of O in RbIO₃ by 1.9 Å, and another search could end elsewhere."]}, "run_times": ["structure search with the learned potential PET-MAD and D3 (230 atoms): 827 s on 16 vCPUs (AMD EPYC).", "r²SCAN+rVV10 potentials and edges of a bulk crystal in our DFT code, 2 runs (5 atoms): 5 to 7 s each on 16 vCPUs (AMD EPYC, Intel Xeon).", "HSE06 band edges of a bulk crystal in our DFT code, 2 runs (5 atoms): 7 to 14 s each on 16 vCPUs (AMD EPYC, Intel Xeon).", "r²SCAN+rVV10 relaxation of a slab in our DFT code, 3 runs (90 to 230 atoms): 125 to 707 s each on 16 vCPUs (AMD EPYC, Intel Xeon).", "r²SCAN+rVV10 single point of a slab in our DFT code, 3 runs (90 to 230 atoms): 67 to 357 s each on 16 vCPUs (AMD EPYC, Intel Xeon)."]}